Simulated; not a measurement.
{"series": "Defects on a site of O in polar Hf0.5Zr0.5O2 with its cations ordered, at the charge +2", "what_changes": "the guest", "about": "These values are gathered from the members' own records, and the series may have further members that aren't given here. A pair of members is compared in the methods that have both. The methods disagree on it if two put it in opposite orders, each by more than any stated margin, and it's otherwise too close to tell if one is within that margin. Signs are counted likewise. A percentage is null where the mean size is within the margin. Agreement between methods doesn't show that they're right.", "quantities": [{"quantity": "the relaxation volume with the Fermi level tied to the conduction band's edge, in Å³", "methods_and_checks": ["Plane-wave PAW DFT, from supercells' stresses, with each method on its own lattice. Against measurements, and as a share of their mean size, HSE06 missed the volumes of 12 dopants in Si, Ge, GaAs and diamond by 20% on average, the pressure shifts of 16 levels in Si, Ge, GaAs and InP by 19%, and the traceless dipoles of 6 defects in Si and diamond by 26%, with every clear sign right. Most of those levels' shifts are largely the band's own. No other host was checked, and so no oxide or nitride."], "members": [{"member": "C on a site of O", "HSE06": 8.8, "DD-r²SCAN": 9.3, "r²SCAN": 9.4}, {"member": "N on a site of O", "HSE06": 9.9, "DD-r²SCAN": 10.5, "r²SCAN": 10.6}, {"member": "S on a site of O", "HSE06": 17.6, "DD-r²SCAN": 17.9, "r²SCAN": 18.1}, {"member": "a vacancy of O", "HSE06": 4.6, "DD-r²SCAN": 5.3, "r²SCAN": 5.3}], "agreement": {"margin": 0.7, "all methods": {"on_each_member's_sign": {"agree": 4, "disagree": 0}, "on_each_pair's_order": {"agree": 6, "disagree": 0}}, "DD-r²SCAN against HSE06": {"on_each_member's_sign": {"agree": 4, "disagree": 0}, "on_each_pair's_order": {"agree": 6, "disagree": 0}, "mean_difference": 0.525, "mean_absolute_difference_as_percent_of_the_mean_size": 5.1, "mean_absolute_difference_in_changes_between_members_as_percent_of_their_mean_size": 3.2}, "r²SCAN against HSE06": {"on_each_member's_sign": {"agree": 4, "disagree": 0}, "on_each_pair's_order": {"agree": 6, "disagree": 0}, "mean_difference": 0.625, "mean_absolute_difference_as_percent_of_the_mean_size": 6.1, "mean_absolute_difference_in_changes_between_members_as_percent_of_their_mean_size": 1.7}}}]}